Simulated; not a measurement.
{"series": "OH replaced by Cl, on β-Si₃N₄(0001) with 6.0 OH and 6.0 NH per nm²", "what_changes": "the coverage", "about": "These values are gathered from the members' own records, and the series may have further members that aren't given here. A pair of members is compared in the methods that have both. The methods disagree on it if two put it in opposite orders, each by more than any stated margin, and it's otherwise too close to tell if one is within that margin. Signs are counted likewise. A percentage is null where the mean size is within the margin. Agreement between methods doesn't show that they're right.", "quantities": [{"quantity": "the mean energy of OH(surface) + HCl(g) → Cl(surface) + H₂O(g), in eV", "methods_and_checks": ["r²SCAN+rVV10, on the lowest structures that a search on learned potentials and DFT's relaxations found. A mean or a change counts from the starting surface. RPBE, rev-vdW-DF2 and HSE06 are single points on the r²SCAN+rVV10 structures and lattice, and of those only rev-vdW-DF2 has dispersion. The cell keeps the untreated lattice, so a modified layer can be strained. Energies have no zero-point, thermal or spin–orbit terms, and none is a barrier. These values haven't been checked against measurements. "], "members": [{"member": "0.7 per nm², or 1/3 for each (1×1) cell of the unreconstructed face", "note": "The added atoms lie on the surface, and break none of its back bonds. Its own record lists a doubt.", "r²SCAN+rVV10": 0.31, "RPBE": 0.29, "rev-vdW-DF2": 0.29, "HSE06": 0.32}, {"member": "2.0 per nm², or 1 for each (1×1) cell of the unreconstructed face", "note": "The added atoms lie on the surface, and break none of its back bonds. Its own record lists a doubt.", "r²SCAN+rVV10": 0.26, "RPBE": 0.24, "rev-vdW-DF2": 0.23, "HSE06": 0.26}, {"member": "4.0 per nm², or 2 for each (1×1) cell of the unreconstructed face", "note": "The added atoms lie on the surface, and break none of its back bonds. Its own record lists a doubt.", "r²SCAN+rVV10": 0.26, "RPBE": 0.24, "rev-vdW-DF2": 0.23, "HSE06": 0.27}, {"member": "6.0 per nm², or 3 for each (1×1) cell of the unreconstructed face", "note": "The added atoms lie on the surface, and break none of its back bonds. Its own record lists a doubt.", "r²SCAN+rVV10": 0.26, "RPBE": 0.25, "rev-vdW-DF2": 0.23, "HSE06": 0.27}], "agreement": {"margin": 0.03, "all methods": {"on_each_member's_sign": {"agree": 4, "disagree": 0}, "on_each_pair's_order": {"agree": 3, "disagree": 0, "too_close_to_tell": 3}}, "RPBE against r²SCAN+rVV10": {"on_each_member's_sign": {"agree": 4, "disagree": 0}, "on_each_pair's_order": {"agree": 3, "disagree": 0, "too_close_to_tell": 3}, "mean_difference": -0.0175, "mean_absolute_difference_as_percent_of_the_mean_size": 6.4, "mean_absolute_difference_in_changes_between_members_as_percent_of_their_mean_size": null}, "rev-vdW-DF2 against r²SCAN+rVV10": {"on_each_member's_sign": {"agree": 4, "disagree": 0}, "on_each_pair's_order": {"agree": 3, "disagree": 0, "too_close_to_tell": 3}, "mean_difference": -0.0275, "mean_absolute_difference_as_percent_of_the_mean_size": 10.1, "mean_absolute_difference_in_changes_between_members_as_percent_of_their_mean_size": null}, "HSE06 against r²SCAN+rVV10": {"on_each_member's_sign": {"agree": 4, "disagree": 0}, "on_each_pair's_order": {"agree": 3, "disagree": 0, "too_close_to_tell": 3}, "mean_difference": 0.0075, "mean_absolute_difference_as_percent_of_the_mean_size": 2.8, "mean_absolute_difference_in_changes_between_members_as_percent_of_their_mean_size": null}}}, {"quantity": "the rise of the vacuum level over the slab's inside, in eV", "methods_and_checks": ["r²SCAN+rVV10, on the lowest structures that a search on learned potentials and DFT's relaxations found. A mean or a change counts from the starting surface. RPBE, rev-vdW-DF2 and HSE06 are single points on the r²SCAN+rVV10 structures and lattice, and of those only rev-vdW-DF2 has dispersion. The cell keeps the untreated lattice, so a modified layer can be strained. Energies have no zero-point, thermal or spin–orbit terms, and none is a barrier. These values haven't been checked against measurements. "], "members": [{"member": "0.7 per nm², or 1/3 for each (1×1) cell of the unreconstructed face", "note": "Its own record lists a doubt.", "r²SCAN+rVV10": -0.05, "RPBE": -0.04, "rev-vdW-DF2": -0.05, "HSE06": -0.05}, {"member": "2.0 per nm², or 1 for each (1×1) cell of the unreconstructed face", "note": "Its own record lists a doubt.", "r²SCAN+rVV10": -0.11, "RPBE": -0.09, "rev-vdW-DF2": -0.12, "HSE06": -0.11}, {"member": "4.0 per nm², or 2 for each (1×1) cell of the unreconstructed face", "note": "Its own record lists a doubt.", "r²SCAN+rVV10": -0.15, "RPBE": -0.12, "rev-vdW-DF2": -0.18, "HSE06": -0.16}, {"member": "6.0 per nm², or 3 for each (1×1) cell of the unreconstructed face", "note": "Its own record lists a doubt.", "r²SCAN+rVV10": -0.11, "RPBE": -0.08, "rev-vdW-DF2": -0.15, "HSE06": -0.13}], "agreement": {"margin": 0.03, "all methods": {"on_each_member's_sign": {"agree": 4, "disagree": 0}, "on_each_pair's_order": {"agree": 3, "disagree": 0, "too_close_to_tell": 3}}, "RPBE against r²SCAN+rVV10": {"on_each_member's_sign": {"agree": 4, "disagree": 0}, "on_each_pair's_order": {"agree": 4, "disagree": 0, "too_close_to_tell": 2}, "mean_difference": 0.0225, "mean_absolute_difference_as_percent_of_the_mean_size": 21.4, "mean_absolute_difference_in_changes_between_members_as_percent_of_their_mean_size": 23.3}, "rev-vdW-DF2 against r²SCAN+rVV10": {"on_each_member's_sign": {"agree": 4, "disagree": 0}, "on_each_pair's_order": {"agree": 4, "disagree": 0, "too_close_to_tell": 2}, "mean_difference": -0.02, "mean_absolute_difference_as_percent_of_the_mean_size": 19.0, "mean_absolute_difference_in_changes_between_members_as_percent_of_their_mean_size": 46.7}, "HSE06 against r²SCAN+rVV10": {"on_each_member's_sign": {"agree": 4, "disagree": 0}, "on_each_pair's_order": {"agree": 4, "disagree": 0, "too_close_to_tell": 2}, "mean_difference": -0.0075, "mean_absolute_difference_as_percent_of_the_mean_size": 7.1, "mean_absolute_difference_in_changes_between_members_as_percent_of_their_mean_size": 23.3}}}]}